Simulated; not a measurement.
{"material": "P6₃/mmc Cr₂AlC(0001) on P-3m1 La₂O₃(0001)", "family": "metals on semiconductors and insulators", "design": {"substrate": "La2O3", "film": "Cr2AlC", "fit": 1}, "method": "One abrupt interface between two stoichiometric slabs in vacuum, at 0 K, with the film strained to the substrate. Indices are on the axes of each space group's standard setting. Each crystal was relaxed beforehand in r²SCAN+rVV10 in VASP. The learned potential PET-MAD ranked its faces and endings, and with D3 chose the arrangement, and but for magnetic metals and some other magnets set the film's thinning and inner displacements and each slab's far face, which DFT holds as they are. r²SCAN+rVV10 in our DFT code (PAW, 480 eV, dipole correction) relaxed up to 6 Å on each side of the interface, and the same atoms of each slab alone, for up to three pairs of endings. The values are those of the pair with the highest work of separation less the cost of its two cuts, which is the potential's less what the bare slabs gain in DFT. Band edges are those of the unstrained bulk crystals in HSE06, plus any spin–orbit shift from r²SCAN in VASP, lined up by the atoms' potentials in each slab's middle, and followed to the interface along any field there.", "check_against_measurements": {"summary": "The barriers were compared with published measurements on 249 pairs, whatever face was measured and with a pair's two barriers related by its measured gap, and were 0.45 eV off for electrons and 0.53 for holes (root mean square), with the largest misses on wide gaps. Their differences between two substrates under one metal beat predicting none, though for electrons only narrowly without the gaps of over 5 eV, but those between two metals on one substrate didn't: they were 0.44 eV off against 0.38, though 70% of those measured at 0.2 eV or more had the right sign. The works were compared with those of 62 pairs, mostly from liquid drops on ceramics or glass and then raised by 28% (the median by which the solid metals' calculated surface energies exceed their liquids' measured surface tensions), and were 0.76 J/m² too high on average, most of all on nitrides, SiC and diamond, and their differences were worse than predicting none (1.04 against 0.54 J/m²). The dipole is unchecked. Where two metals' barriers were calculated to differ by 0.65 eV or more, the measured difference was typically a third of that, so a ranking of metals is the calculation's, and may not hold in real contacts. The 25 electron barriers that were calculated at 0.6 eV or less, with 1.5 eV or more for holes, were 0.5 eV too low on average. About a fifth of the library was added after this comparison: most of its magnets, ordered alloys and semimetals, every crystal of over 24 atoms, and those with Pr, Nd or a noble gas. Eleven electron barriers with those metals, seven of them Cr's, were then 0.77 eV off, or 0.43 without Cr on BN, which was 2.2 eV too low. Three more were stopped unfinished.", "properties": {"electron barrier": {"bar": "missed, with an error in a change of substrate of 0.63 eV, against a bar of 0.40 and 1.31 for predicting no change", "least_change_taken_as_resolved": "0.65 eV"}, "hole barrier": {"bar": "missed, with an error in a change of substrate of 0.80 eV, against a bar of 0.40 and 1.71 for predicting no change", "least_change_taken_as_resolved": "0.8 eV"}}, "failed": {"a barrier's change between two metals on one substrate": "an error of 0.44 eV, against a bar of 0.40 and 0.38 for predicting no change", "work of separation": "an error in a change of 1.04 J/m², against a bar of 0.45 and 0.54 for predicting no change"}}, "known_limit": "Against measurements of liquid metals on crystals with a gap, this method's works of separation did worse than predicting no change. They are those of ideal, clean faces, and can be many times the measured ones, above all on diamond, SiC and nitrides.", "warnings": ["Cr₂AlC is taken to have no magnetic order, and so has no spin here, whether or not r²SCAN would give it a moment.", "Nothing tests how far the two crystals would react in time, or whether this interface could be grown. Other faces, endings or oxygen contents can give very different values."], "substrate": {"formula": "La2O3", "space_group": "P-3m1", "lattice_lengths_A": [3.924, 3.924, 6.077], "face": "(0001)", "cells_in_the_ending": 1, "outer_planes_before_relaxing": "O, La at 0.7 Å, O at 2.1 Å", "on_the_relaxed_bare_face": "each element's outermost atom lies at a depth of 0.0 Å for O and 0.6 Å for La", "hse06_gap_eV": 5.27, "r2scan_rvv10_gap_without_spin_orbit_coupling_eV": 4.18, "spin_orbit_coupling_included": true, "bare_ionisation_energy_eV": 6.37, "bare_electron_affinity_eV": 1.09}, "film": {"formula": "Cr2AlC", "space_group": "P6_3/mmc", "lattice_lengths_A": [2.824, 2.824, 12.603], "face": "(0001)", "cells_in_the_ending": 1, "outer_planes_before_relaxing": "Cr, C at 1.1 Å, Cr at 2.1 Å", "on_the_relaxed_bare_face": "each element's outermost atom lies at a depth of 0.0 Å for Cr, 1.0 Å for C and 4.1 Å for Al", "note": "The lattice lengths are the unstrained crystal's, and the bare levels the strained film's.", "bare_work_function_eV": 4.67}, "fit": "13 cells of Cr₂AlC(0001) on 7 of La₂O₃(0001), with [2-750] along [5-4-10], in 93.3 Å² and 209 atoms; the film is strained by +2.0% and +2.0% in the plane and −1.6% along its normal", "values": {"electron_barrier_eV": 1.32, "hole_barrier_eV": 3.96, "work_of_separation_J_per_m2": 2.02, "shortest_distance_across_A": 2.03, "interface_dipole_eV": 2.26}, "standard_errors": {}, "definitions": {"electron_barrier_eV": "The substrate's conduction edge less the Fermi level.", "hole_barrier_eV": "The Fermi level less the substrate's valence edge.", "work_of_separation_J_per_m2": "The energy to part the interface into two relaxed slabs, with the film still strained.", "shortest_distance_across_A": "The shortest distance between an atom of the substrate and one of the film.", "interface_dipole_eV": "How far joining raises the film's levels against the substrate's, from where a common vacuum level puts them."}, "search": ["the learned potential PET-MAD, with D3's dispersion, relaxed 32 placings of 2 pairs of endings, and has a work of separation of 2.07 J/m² for this one", "La₂O₃ ends, before relaxing and in one cell of its face, in O, La at 0.7 Å, O at 2.1 Å", "Cr₂AlC ends, before relaxing and in one cell of its face, in Cr, C at 1.1 Å, Cr at 2.1 Å"], "other_endings": ["in the same DFT with Cr₂AlC ending in Al, Cr at 2.1 Å, which ranks 0.62 J/m² behind: electron barrier 1.88 eV, hole barrier 3.40 eV, dipole +1.54 eV and work of separation 1.36 J/m², with a bare work function of 4.51 eV for Cr₂AlC and Al–O nearest across (its joined cell's furthest atom, of O, moved 1.12 Å)"], "bonding": "shortest distance across 2.03 Å (Cr–O, the film's atom first); contacts within 1.17 times their covalent radii and 0.7 Å of both atoms' shortest: Cr–O 12.9 per nm² at 2.03–2.14 Å, Cr–La 1.1 per nm² at 2.80 Å", "structure": {"cell_A": [[-1.962, 10.195, 0.0], [-7.848, -6.797, 0.0], [0.0, 0.0, 43.2]], "symbols": "O La O La O O La O La O O La O La O O La O La O O La O La O O La O La O O La O La O O La O La O O La O La O O La O La O O La O La O O La O La O O La O La O O La O La O O La O La O O La O La O O La O La O O La O La O O La O La O O La O La O O La O La O Al Cr C Cr Al Cr C Cr Al Cr C Cr Al Cr C Cr Al Cr C Cr Al Cr C Cr Al Cr C Cr Al Cr C Cr Al Cr C Cr Al Cr C Cr Al Cr C Cr Al Cr C Cr Al Cr C Cr Al Cr C Cr Al Cr C Cr Al Cr C Cr Al Cr C Cr Al Cr C Cr Al Cr C Cr Al Cr C Cr Al Cr C Cr Al Cr C Cr Al Cr C Cr Al Cr C Cr Al Cr C Cr Al Cr C Cr", "substrate_atoms": 105, "positions_from_the_learned_potential_A": [[-5.89, -1.14, 7.14], [-3.93, -2.27, 7.77], [-5.88, -3.39, 9.31], [-5.89, -1.13, 10.8], [-3.92, -2.26, 11.47], [-5.89, -1.13, 13.24], [-3.92, -2.27, 13.9], [-5.89, -3.4, 15.39], [-5.89, -1.13, 16.88], [-3.92, -2.27, 17.54], [-5.91, -1.14, 19.35], [-3.93, -2.27, 19.95], [-5.77, -3.43, 21.61], [-5.99, -1.25, 22.95], [-3.93, -2.27, 24.2], [-7.85, 2.26, 7.14], [-5.89, 1.13, 7.77], [-7.85, 0.01, 9.31], [-7.85, 2.26, 10.8], [-5.88, 1.13, 11.47], [-7.85, 2.27, 13.24], [-5.89, 1.13, 13.9], [-7.85, 0.0, 15.39], [-7.85, 2.27, 16.88], [-5.89, 1.13, 17.54], [-7.85, 2.26, 19.32], [-5.93, 1.1, 19.95], [-7.82, 0.03, 21.66], [-7.86, 2.25, 23.26], [-5.85, 0.92, 24.02], [-3.93, 2.26, 7.14], [-1.96, 1.13, 7.77], [-3.92, 0.01, 9.31], [-3.93, 2.26, 10.8], [-1.96, 1.13, 11.47], [-3.92, 2.27, 13.24], [-1.96, 1.13, 13.9], [-3.92, 0.0, 15.39], [-3.92, 2.27, 16.88], [-1.96, 1.13, 17.54], [-3.98, 2.24, 19.36], [-1.96, 1.19, 19.93], [-4.01, -0.1, 21.62], [-4.06, 2.21, 22.89], [-2.01, 1.36, 23.5], [-5.89, 5.66, 7.14], [-3.93, 4.53, 7.77], [-5.88, 3.4, 9.31], [-5.89, 5.66, 10.8], [-3.92, 4.53, 11.47], [-5.89, 5.66, 13.24], [-3.92, 4.53, 13.9], [-5.89, 3.4, 15.39], [-5.89, 5.66, 16.88], [-3.92, 4.53, 17.54], [-5.87, 5.65, 19.36], [-3.87, 4.51, 19.93], [-5.94, 3.4, 21.66], [-5.76, 5.63, 22.94], [-3.71, 4.44, 23.5], [-7.85, -4.53, 7.14], [-7.85, 4.53, 7.77], [-7.85, -6.79, 9.31], [-7.85, -4.53, 10.8], [-7.85, 4.53, 11.47], [-7.85, -4.53, 13.24], [-7.85, 4.53, 13.9], [0.0, 0.0, 15.39], [-7.85, -4.53, 16.88], [-7.85, 4.53, 17.54], [-7.8, -4.57, 19.35], [-7.8, 4.51, 19.96], [-9.8, 3.35, 21.66], [-7.76, -4.63, 22.88], [-7.7, 4.66, 24.02], [-1.96, 5.66, 7.14], [-7.85, -2.27, 7.77], [-1.96, 3.4, 9.31], [-1.96, 5.66, 10.8], [-7.85, -2.26, 11.47], [-1.96, 5.66, 13.24], [-7.85, -2.27, 13.9], [-1.96, 3.4, 15.39], [-1.96, 5.66, 16.88], [-7.85, -2.27, 17.54], [-1.96, 5.73, 19.35], [-7.9, -2.3, 19.93], [-1.96, 3.41, 21.2], [-1.94, 5.78, 22.87], [-8.04, -2.43, 23.51], [-1.96, -1.14, 7.14], [-1.96, 7.92, 7.77], [-3.92, 6.8, 9.31], [-1.96, -1.13, 10.8], [-1.96, 7.93, 11.47], [-1.96, -1.13, 13.24], [-1.96, 7.93, 13.9], [-3.92, 6.8, 15.39], [-1.96, -1.13, 16.88], [-1.96, 7.93, 17.54], [-1.96, -1.11, 19.36], [-1.97, 7.99, 19.95], [-3.97, 6.91, 21.61], [-2.02, -1.01, 22.94], [-2.17, 7.98, 24.01], [-1.82, 5.04, 36.06], [-3.33, 4.34, 33.91], [-3.18, 6.0, 32.88], [-1.82, 5.04, 31.82], [-3.32, 4.32, 29.67], [-1.85, 4.98, 27.46], [-3.2, 6.01, 26.47], [-3.5, 4.4, 25.42], [-3.48, 2.69, 36.06], [-4.99, 1.99, 33.91], [-4.84, 3.64, 32.88], [-3.48, 2.69, 31.82], [-4.89, 1.99, 29.76], [-3.4, 2.7, 27.46], [-4.87, 3.63, 26.54], [-5.22, 1.91, 25.66], [-0.61, 2.43, 36.06], [-2.12, 1.73, 33.91], [-1.97, 3.38, 32.88], [-0.61, 2.42, 31.82], [-2.1, 1.76, 29.67], [-0.65, 2.49, 27.45], [-1.97, 3.39, 26.21], [-2.07, 1.56, 25.42], [-5.14, 0.34, 36.06], [-6.65, -0.36, 33.91], [-6.5, 1.29, 32.88], [-5.14, 0.33, 31.82], [-6.62, -0.41, 29.77], [-5.03, 0.34, 27.73], [-6.49, 1.3, 26.97], [-6.61, -0.12, 25.67], [-2.27, 0.08, 36.06], [-3.78, -0.63, 33.91], [-3.63, 1.03, 32.88], [-2.27, 0.07, 31.82], [-3.74, -0.61, 29.76], [-2.26, 0.11, 27.62], [-3.62, 1.01, 26.47], [-3.78, -0.77, 25.64], [-9.22, 3.21, 36.06], [-2.87, 9.31, 33.91], [-0.76, 0.77, 32.88], [-9.21, 3.21, 31.82], [-2.93, 9.31, 29.77], [-9.31, 3.29, 27.84], [-0.73, 0.75, 26.53], [-2.67, 9.17, 25.67], [-6.8, -2.02, 36.06], [-8.31, -2.72, 33.91], [-8.16, -1.06, 32.88], [-6.8, -2.02, 31.82], [-8.34, -2.71, 29.67], [-6.83, -2.03, 27.62], [-8.15, -1.02, 26.54], [-8.18, -2.59, 25.42], [-3.93, -2.28, 36.06], [-5.44, -2.98, 33.91], [-5.29, -1.32, 32.88], [-3.93, -2.28, 31.82], [-5.47, -2.95, 29.76], [-3.93, -2.27, 27.75], [-5.31, -1.28, 26.68], [-5.3, -2.89, 25.64], [-3.03, 7.66, 36.06], [-4.53, 6.96, 33.91], [-2.42, -1.58, 32.88], [-3.02, 7.65, 31.82], [-4.54, 6.92, 29.76], [-3.08, 7.58, 27.73], [-2.37, -1.57, 26.68], [-4.67, 7.04, 25.64], [-8.01, 0.6, 36.06], [-1.67, 6.69, 33.91], [-9.36, 1.55, 32.88], [-8.0, 0.59, 31.82], [-1.71, 6.62, 29.76], [-8.02, 0.48, 27.84], [-9.36, 1.56, 26.97], [-1.62, 6.94, 25.65], [-5.59, -4.63, 36.06], [-7.1, -5.33, 33.91], [-6.95, -3.68, 32.88], [-5.59, -4.63, 31.82], [-7.14, -5.25, 29.76], [-5.63, -4.54, 27.73], [-6.93, -3.66, 26.47], [-6.91, -5.49, 25.65], [-4.69, 5.3, 36.06], [-6.19, 4.6, 33.91], [-6.04, 6.26, 32.88], [-4.68, 5.3, 31.82], [-6.17, 4.66, 29.77], [-4.66, 5.28, 27.62], [-6.06, 6.22, 26.68], [-6.41, 4.51, 25.67], [-6.35, 2.95, 36.06], [-7.85, 2.25, 33.91], [-7.7, 3.91, 32.88], [-6.34, 2.95, 31.82], [-7.85, 2.25, 29.81], [-6.23, 3.0, 27.84], [-7.7, 3.91, 26.97], [-7.85, 2.26, 26.03]], "relaxed_positions_A": [[-5.89, -1.14, 7.14], [-3.93, -2.27, 7.77], [-5.88, -3.39, 9.31], [-5.89, -1.13, 10.8], [-3.92, -2.26, 11.47], [-5.89, -1.13, 13.24], [-3.92, -2.27, 13.9], [-5.89, -3.4, 15.39], [-5.89, -1.13, 16.88], [-3.92, -2.27, 17.54], [-5.91, -1.15, 19.32], [-3.92, -2.27, 19.98], [-5.73, -3.44, 21.56], [-5.94, -1.25, 22.98], [-3.93, -2.27, 24.19], [-7.85, 2.26, 7.14], [-5.89, 1.13, 7.77], [-7.85, 0.01, 9.31], [-7.85, 2.26, 10.8], [-5.88, 1.13, 11.47], [-7.85, 2.27, 13.24], [-5.89, 1.13, 13.9], [-7.85, 0.0, 15.39], [-7.85, 2.27, 16.88], [-5.89, 1.13, 17.54], [-7.85, 2.27, 19.29], [-5.94, 1.09, 19.99], [-7.82, 0.07, 21.56], [-7.85, 2.26, 23.21], [-5.92, 0.94, 23.98], [-3.93, 2.26, 7.14], [-1.96, 1.13, 7.77], [-3.92, 0.01, 9.31], [-3.93, 2.26, 10.8], [-1.96, 1.13, 11.47], [-3.92, 2.27, 13.24], [-1.96, 1.13, 13.9], [-3.92, 0.0, 15.39], [-3.92, 2.27, 16.88], [-1.96, 1.13, 17.54], [-3.97, 2.24, 19.33], [-1.96, 1.19, 19.98], [-4.04, -0.12, 21.56], [-4.05, 2.21, 22.89], [-2.0, 1.34, 23.39], [-5.89, 5.66, 7.14], [-3.93, 4.53, 7.77], [-5.88, 3.4, 9.31], [-5.89, 5.66, 10.8], [-3.92, 4.53, 11.47], [-5.89, 5.66, 13.24], [-3.92, 4.53, 13.9], [-5.89, 3.4, 15.39], [-5.89, 5.66, 16.88], [-3.92, 4.53, 17.54], [-5.86, 5.65, 19.32], [-3.87, 4.5, 19.98], [-5.97, 3.38, 21.56], [-5.77, 5.68, 22.98], [-3.72, 4.45, 23.38], [-7.85, -4.53, 7.14], [-7.85, 4.53, 7.77], [-7.85, -6.79, 9.31], [-7.85, -4.53, 10.8], [-7.85, 4.53, 11.47], [-7.85, -4.53, 13.24], [-7.85, 4.53, 13.9], [0.0, 0.0, 15.39], [-7.85, -4.53, 16.88], [-7.85, 4.53, 17.54], [-7.8, -4.56, 19.33], [-7.79, 4.5, 19.99], [-9.76, 3.34, 21.56], [-7.74, -4.62, 22.89], [-7.67, 4.6, 23.98], [-1.96, 5.66, 7.14], [-7.85, -2.27, 7.77], [-1.96, 3.4, 9.31], [-1.96, 5.66, 10.8], [-7.85, -2.26, 11.47], [-1.96, 5.66, 13.24], [-7.85, -2.27, 13.9], [-1.96, 3.4, 15.39], [-1.96, 5.66, 16.88], [-7.85, -2.27, 17.54], [-1.96, 5.72, 19.33], [-7.9, -2.29, 19.98], [-1.96, 3.4, 21.14], [-1.94, 5.79, 22.89], [-8.01, -2.4, 23.38], [-1.96, -1.14, 7.14], [-1.96, 7.92, 7.77], [-3.92, 6.8, 9.31], [-1.96, -1.13, 10.8], [-1.96, 7.93, 11.47], [-1.96, -1.13, 13.24], [-1.96, 7.93, 13.9], [-3.92, 6.8, 15.39], [-1.96, -1.13, 16.88], [-1.96, 7.93, 17.54], [-1.96, -1.1, 19.32], [-1.97, 8.0, 19.99], [-3.97, 6.95, 21.56], [-2.04, -1.04, 22.98], [-2.11, 8.04, 23.98], [-1.82, 5.06, 36.06], [-3.32, 4.35, 33.91], [-3.17, 6.01, 32.88], [-1.81, 5.05, 31.82], [-3.32, 4.32, 29.7], [-1.85, 4.99, 27.49], [-3.21, 6.0, 26.48], [-3.45, 4.39, 25.39], [-3.48, 2.7, 36.06], [-4.98, 2.0, 33.91], [-4.83, 3.66, 32.88], [-3.47, 2.7, 31.82], [-4.9, 2.0, 29.77], [-3.41, 2.7, 27.49], [-4.86, 3.63, 26.51], [-5.14, 1.9, 25.63], [-0.61, 2.44, 36.06], [-2.12, 1.74, 33.91], [-1.97, 3.4, 32.88], [-0.61, 2.44, 31.82], [-2.09, 1.76, 29.7], [-0.63, 2.5, 27.49], [-1.97, 3.39, 26.26], [-2.08, 1.61, 25.4], [-5.14, 0.35, 36.06], [-6.64, -0.35, 33.91], [-6.49, 1.31, 32.88], [-5.13, 0.35, 31.82], [-6.61, -0.39, 29.78], [-5.06, 0.34, 27.73], [-6.49, 1.3, 26.91], [-6.61, -0.16, 25.67], [-2.27, 0.09, 36.06], [-3.78, -0.61, 33.91], [-3.63, 1.04, 32.88], [-2.27, 0.08, 31.82], [-3.73, -0.59, 29.77], [-2.25, 0.14, 27.62], [-3.6, 1.01, 26.48], [-3.78, -0.77, 25.67], [-9.21, 3.23, 36.06], [-2.87, 9.32, 33.91], [-0.76, 0.78, 32.88], [-9.21, 3.22, 31.82], [-2.92, 9.31, 29.78], [-9.29, 3.3, 27.81], [-0.72, 0.77, 26.51], [-2.72, 9.19, 25.68], [-6.8, -2.0, 36.06], [-8.3, -2.7, 33.91], [-8.15, -1.05, 32.88], [-6.79, -2.01, 31.82], [-8.33, -2.69, 29.7], [-6.85, -2.02, 27.61], [-8.16, -1.01, 26.51], [-8.21, -2.61, 25.39], [-3.93, -2.26, 36.06], [-5.44, -2.96, 33.91], [-5.29, -1.31, 32.88], [-3.93, -2.27, 31.82], [-5.48, -2.94, 29.77], [-3.93, -2.27, 27.79], [-5.32, -1.29, 26.71], [-5.3, -2.9, 25.67], [-3.03, 7.67, 36.06], [-4.53, 6.97, 33.91], [-2.42, -1.57, 32.88], [-3.02, 7.67, 31.82], [-4.53, 6.92, 29.77], [-3.06, 7.6, 27.73], [-2.38, -1.56, 26.71], [-4.66, 7.05, 25.67], [-8.01, 0.61, 36.06], [-1.66, 6.71, 33.91], [-9.36, 1.57, 32.88], [-8.0, 0.61, 31.82], [-1.7, 6.63, 29.77], [-8.03, 0.49, 27.81], [-9.36, 1.55, 26.91], [-1.67, 6.89, 25.63], [-5.59, -4.62, 36.06], [-7.1, -5.32, 33.91], [-6.95, -3.66, 32.88], [-5.59, -4.62, 31.82], [-7.14, -5.25, 29.76], [-5.62, -4.56, 27.73], [-6.93, -3.63, 26.47], [-6.93, -5.41, 25.63], [-4.69, 5.32, 36.06], [-6.19, 4.62, 33.91], [-6.04, 6.27, 32.88], [-4.68, 5.31, 31.82], [-6.17, 4.66, 29.78], [-4.64, 5.27, 27.62], [-6.04, 6.23, 26.71], [-6.38, 4.54, 25.67], [-6.35, 2.97, 36.06], [-7.85, 2.26, 33.91], [-7.7, 3.92, 32.88], [-6.34, 2.96, 31.82], [-7.85, 2.26, 29.8], [-6.23, 2.99, 27.81], [-7.7, 3.92, 26.91], [-7.85, 2.26, 26.01]], "largest_force_eV_per_A": 0.037}, "run_times": ["structure search with the learned potential PET-MAD and D3 (209 atoms): 295 s on 16 vCPUs (AMD EPYC).", "r²SCAN+rVV10 potentials and edges of a bulk crystal in our DFT code (5 atoms): 6 s on 16 vCPUs (AMD EPYC).", "HSE06 band edges of a bulk crystal in our DFT code (5 atoms): 7 s on 16 vCPUs (AMD EPYC).", "r²SCAN+rVV10 relaxation of a slab in our DFT code, 5 runs (104 to 209 atoms): 71 to 1,669 s each on 16 vCPUs (AMD EPYC, Intel Xeon).", "r²SCAN+rVV10 single point of a slab in our DFT code, 5 runs (104 to 209 atoms): 105 to 1,328 s each on 16 vCPUs (AMD EPYC, Intel Xeon)."]}